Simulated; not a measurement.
{"material": "Pm-3m RuAl(111) on P312 SrGeTeO₆(11-22)", "family": "metals on semiconductors and insulators", "design": {"substrate": "SrGeTeO6", "film": "RuAl", "fit": 1}, "method": "One abrupt interface between two stoichiometric slabs in vacuum, at 0 K, with the film strained to the substrate. Indices are on the axes of each space group's standard setting. Each crystal was relaxed beforehand in r²SCAN+rVV10 in VASP. The learned potential PET-MAD ranked its faces and endings, and with D3 chose the arrangement, and but for magnetic metals and some other magnets set the film's thinning and inner displacements and each slab's far face, which DFT holds as they are. r²SCAN+rVV10 in our DFT code (PAW, 480 eV, dipole correction) relaxed up to 6 Å on each side of the interface, and the same atoms of each slab alone, for up to three pairs of endings. The values are those of the pair with the highest work of separation less the cost of its two cuts, which is the potential's less what the bare slabs gain in DFT. Band edges are those of the unstrained bulk crystals in HSE06, plus any spin–orbit shift from r²SCAN in VASP, lined up by the atoms' potentials in each slab's middle, and followed to the interface along any field there.", "check_against_measurements": {"summary": "The barriers were compared with published measurements on 249 pairs, whatever face was measured and with a pair's two barriers related by its measured gap, and were 0.45 eV off for electrons and 0.53 for holes (root mean square), with the largest misses on wide gaps. Their differences between two substrates under one metal beat predicting none, though for electrons only narrowly without the gaps of over 5 eV, but those between two metals on one substrate didn't: they were 0.44 eV off against 0.38, though 70% of those measured at 0.2 eV or more had the right sign. The works were compared with those of 62 pairs, mostly from liquid drops on ceramics or glass and then raised by 28% (the median by which the solid metals' calculated surface energies exceed their liquids' measured surface tensions), and were 0.76 J/m² too high on average, most of all on nitrides, SiC and diamond, and their differences were worse than predicting none (1.04 against 0.54 J/m²). The dipole is unchecked. Where two metals' barriers were calculated to differ by 0.65 eV or more, the measured difference was typically a third of that, so a ranking of metals is the calculation's, and may not hold in real contacts. The 25 electron barriers that were calculated at 0.6 eV or less, with 1.5 eV or more for holes, were 0.5 eV too low on average. About a fifth of the library was added after this comparison: most of its magnets, ordered alloys and semimetals, every crystal of over 24 atoms, and those with Pr, Nd or a noble gas. Eleven electron barriers with those metals, seven of them Cr's, were then 0.77 eV off, or 0.43 without Cr on BN, which was 2.2 eV too low. Three more were stopped unfinished.", "properties": {"electron barrier": {"bar": "missed, with an error in a change of substrate of 0.63 eV, against a bar of 0.40 and 1.31 for predicting no change", "least_change_taken_as_resolved": "0.65 eV"}, "hole barrier": {"bar": "missed, with an error in a change of substrate of 0.80 eV, against a bar of 0.40 and 1.71 for predicting no change", "least_change_taken_as_resolved": "0.8 eV"}}, "failed": {"a barrier's change between two metals on one substrate": "an error of 0.44 eV, against a bar of 0.40 and 0.38 for predicting no change", "work of separation": "an error in a change of 1.04 J/m², against a bar of 0.45 and 0.54 for predicting no change"}}, "known_limit": "Against measurements of liquid metals on crystals with a gap, this method's works of separation did worse than predicting no change. They are those of ideal, clean faces, and can be many times the measured ones, above all on diamond, SiC and nitrides.", "warnings": ["Nothing tests how far the two crystals would react in time, or whether this interface could be grown. Other faces, endings or oxygen contents can give very different values."], "caution": "Some of these results are doubtful; see the notes after them.", "substrate": {"formula": "SrGeTeO6", "space_group": "P312", "lattice_lengths_A": [5.067, 5.067, 5.397], "face": "(11-22)", "cells_in_the_ending": 1, "outer_planes_before_relaxing": "O, O₂ at 0.8 Å, SrGeTe at 1.2 Å, O₃ at 1.7 Å (the cut goes through a plane of O₃, and leaves it partly filled, with O)", "on_the_relaxed_bare_face": "each element's outermost atom lies at a depth of 0.0 Å for O, 1.1 Å for Sr, 1.2 Å for Te and 1.3 Å for Ge", "hse06_gap_eV": 5.25, "r2scan_rvv10_gap_without_spin_orbit_coupling_eV": 4.07, "spin_orbit_coupling_included": true, "bare_ionisation_energy_eV": 8.59, "bare_electron_affinity_eV": 3.34}, "film": {"formula": "RuAl", "space_group": "Pm-3m", "lattice_lengths_A": [2.979, 2.979, 2.979], "face": "(111)", "cells_in_the_ending": 1, "outer_planes_before_relaxing": "Al, Ru at 0.9 Å, Al at 1.7 Å, Ru at 2.6 Å", "on_the_relaxed_bare_face": "each element's outermost atom lies at a depth of 0.0 Å for Al and 0.6 Å for Ru", "note": "The lattice lengths are the unstrained crystal's, and the bare levels the strained film's.", "bare_work_function_eV": 4.62}, "fit": "4 cells of RuAl(111) on 1 of SrGeTeO₆(11-22), with [1-21] along [11-2-3], in 65.0 Å² and 146 atoms; the film is strained by +4.2% and +1.5% in the plane and −1.4% along its normal", "values": {"electron_barrier_eV": 0.83, "hole_barrier_eV": 4.42, "work_of_separation_J_per_m2": 2.44, "shortest_distance_across_A": 1.78, "interface_dipole_eV": 0.45}, "standard_errors": {}, "definitions": {"electron_barrier_eV": "The substrate's conduction edge less the Fermi level.", "hole_barrier_eV": "The Fermi level less the substrate's valence edge.", "work_of_separation_J_per_m2": "The energy to part the interface into two relaxed slabs, with the film still strained.", "shortest_distance_across_A": "The shortest distance between an atom of the substrate and one of the film.", "interface_dipole_eV": "How far joining raises the film's levels against the substrate's, from where a common vacuum level puts them."}, "search": ["the learned potential PET-MAD, with D3's dispersion, relaxed 32 placings of 2 pairs of endings, and has a work of separation of 2.56 J/m² for this one", "SrGeTeO₆ ends, before relaxing and in one cell of its face, in O, O₂ at 0.8 Å, SrGeTe at 1.2 Å, O₃ at 1.7 Å (the cut goes through a plane of O₃, and leaves it partly filled, with O)", "RuAl ends, before relaxing and in one cell of its face, in Al, Ru at 0.9 Å, Al at 1.7 Å, Ru at 2.6 Å"], "other_endings": ["in the same DFT with RuAl ending in Ru, Al at 0.9 Å, Ru at 1.7 Å, Al at 2.6 Å, which ranks 0.29 J/m² behind: electron barrier 1.48 eV, hole barrier 3.77 eV, dipole −0.04 eV and work of separation 2.09 J/m², with a bare work function of 4.78 eV for RuAl and Al–O nearest across (its joined cell's furthest atom, of O, moved 1.41 Å; less sure, for a rearranged joined cell and the start of a reaction or of mixing)"], "bonding": "shortest distance across 1.78 Å (Al–O, the film's atom first); contacts within 1.17 times their covalent radii and 0.7 Å of both atoms' shortest: Al–O 9.2 per nm² at 1.78–1.96 Å, Ru–O 3.1 per nm² at 2.08–2.41 Å, Ru–Te 3.1 per nm² at 2.61–2.98 Å, Al–Te 1.5 per nm² at 2.98 Å", "structure": {"cell_A": [[7.403, 0.0, 0.0], [0.0, 8.777, 0.0], [0.0, 0.0, 44.8]], "symbols": "O O O Sr Ge Te O O O O O O Sr Ge Te O O O O O O Sr Ge Te O O O O O O Sr Ge Te O O O O O O Sr Ge Te O O O O O O Sr Ge Te O O O O O O Sr Ge Te O O O O O O Sr Ge Te O O O O O O Sr Ge Te O O O O O O Sr Ge Te O O O Ru Al Ru Al Ru Al Ru Al Ru Al Ru Al Ru Al Ru Al Ru Al Ru Al Ru Al Ru Al Ru Al Ru Al Ru Al Ru Al Ru Al Ru Al Ru Al Ru Al Ru Al Ru Al Ru Al Ru Al Ru Al Ru Al Ru Al Ru Al", "substrate_atoms": 90, "positions_from_the_learned_potential_A": [[4.41, 4.32, 7.28], [6.33, 6.31, 7.92], [6.32, 2.38, 8.03], [0.63, 4.13, 8.41], [4.76, 2.91, 8.54], [4.67, 5.77, 8.5], [2.88, 2.71, 8.68], [2.76, 6.02, 8.68], [2.39, 8.75, 8.97], [5.09, 4.36, 9.71], [4.69, 1.59, 9.92], [4.62, 7.2, 9.82], [6.62, 0.05, 9.8], [2.75, 7.32, 10.13], [2.79, 1.43, 10.16], [0.9, 7.08, 10.5], [0.9, 1.76, 10.49], [0.68, 4.36, 10.81], [3.02, 8.73, 11.38], [2.89, 6.05, 11.54], [2.87, 2.72, 11.62], [4.68, 4.37, 12.13], [1.03, 2.92, 12.01], [1.02, 5.85, 11.99], [6.6, 2.76, 12.41], [6.56, 6.04, 12.44], [6.37, 8.76, 12.64], [1.4, 4.38, 13.18], [1.17, 1.68, 13.43], [1.15, 7.11, 13.45], [3.0, 8.78, 13.85], [6.7, 7.31, 13.85], [6.7, 1.46, 13.85], [4.85, 7.11, 14.25], [4.84, 1.68, 14.27], [4.6, 4.38, 14.52], [7.07, 8.76, 15.03], [6.83, 6.07, 15.28], [6.82, 2.72, 15.3], [1.27, 4.39, 15.7], [4.97, 2.93, 15.7], [4.97, 5.85, 15.7], [3.12, 2.72, 16.1], [3.1, 6.07, 16.11], [2.87, 8.76, 16.37], [5.34, 4.38, 16.87], [5.1, 1.68, 17.13], [5.09, 7.11, 17.14], [6.94, 8.78, 17.54], [3.24, 7.31, 17.54], [3.24, 1.46, 17.54], [1.38, 7.11, 17.94], [1.37, 1.68, 17.96], [1.13, 4.38, 18.21], [3.6, 8.76, 18.72], [3.37, 6.07, 18.97], [3.35, 2.72, 18.99], [5.2, 4.39, 19.39], [1.5, 2.93, 19.39], [1.5, 5.85, 19.39], [7.05, 2.72, 19.79], [7.04, 6.07, 19.81], [6.8, 8.76, 20.06], [1.88, 4.36, 20.57], [1.66, 1.69, 20.83], [1.64, 7.14, 20.82], [3.51, 0.03, 21.24], [7.22, 7.31, 21.23], [7.19, 1.47, 21.26], [5.39, 7.11, 21.87], [5.37, 1.61, 21.92], [5.27, 4.29, 22.14], [0.16, 8.73, 22.37], [0.11, 6.05, 22.67], [0.02, 2.67, 22.77], [1.97, 4.24, 22.96], [5.66, 2.77, 23.43], [5.69, 5.77, 23.24], [3.89, 2.86, 23.8], [3.77, 5.9, 23.81], [2.7, 8.57, 23.54], [6.17, 4.35, 24.51], [6.07, 1.7, 24.9], [5.99, 6.75, 24.89], [0.22, 8.62, 24.67], [3.24, 7.4, 24.63], [3.38, 2.29, 25.7], [1.81, 7.03, 25.7], [1.82, 3.52, 25.3], [3.97, 8.24, 26.03], [1.01, 1.67, 37.52], [2.23, 3.87, 36.89], [7.15, 8.26, 36.18], [0.98, 1.68, 35.15], [2.21, 3.87, 34.35], [7.14, 8.26, 33.56], [0.97, 1.68, 32.68], [2.19, 3.88, 31.84], [7.16, 8.26, 30.97], [0.97, 1.68, 30.13], [2.14, 3.87, 29.31], [7.32, 8.45, 28.45], [1.17, 1.66, 27.57], [1.88, 4.23, 26.89], [1.01, 6.06, 37.52], [2.23, 8.26, 36.89], [7.15, 3.87, 36.18], [0.98, 6.07, 35.15], [2.21, 8.26, 34.35], [7.14, 3.87, 33.56], [0.97, 6.07, 32.68], [2.2, 8.25, 31.85], [7.11, 3.87, 30.99], [0.96, 6.07, 30.17], [2.3, 8.25, 29.32], [7.1, 3.85, 28.48], [0.74, 6.16, 27.65], [2.37, 8.25, 26.96], [4.72, 3.86, 37.52], [5.94, 6.06, 36.89], [3.45, 1.67, 36.18], [4.68, 3.87, 35.15], [5.91, 6.06, 34.35], [3.44, 1.68, 33.56], [4.67, 3.87, 32.68], [5.91, 6.07, 31.79], [3.44, 1.7, 31.04], [4.65, 3.84, 30.12], [5.84, 6.06, 29.1], [3.48, 1.69, 28.61], [4.6, 3.82, 27.54], [6.18, 5.35, 26.17], [4.72, 8.25, 37.52], [5.94, 1.67, 36.89], [3.45, 6.06, 36.18], [4.68, 8.26, 35.15], [5.91, 1.68, 34.35], [3.44, 6.06, 33.56], [4.67, 8.26, 32.68], [5.92, 1.67, 31.79], [3.46, 6.05, 31.01], [4.68, 8.32, 30.23], [5.92, 1.65, 29.15], [3.29, 5.97, 28.52], [4.97, 7.87, 27.82], [6.2, 2.06, 26.64]], "relaxed_positions_A": [[4.41, 4.32, 7.28], [6.33, 6.31, 7.92], [6.32, 2.38, 8.03], [0.63, 4.13, 8.41], [4.76, 2.91, 8.54], [4.67, 5.77, 8.5], [2.88, 2.71, 8.68], [2.76, 6.02, 8.68], [2.39, 8.75, 8.97], [5.09, 4.36, 9.71], [4.69, 1.59, 9.92], [4.62, 7.2, 9.82], [6.62, 0.05, 9.8], [2.75, 7.32, 10.13], [2.79, 1.43, 10.16], [0.9, 7.08, 10.5], [0.9, 1.76, 10.49], [0.68, 4.36, 10.81], [3.02, 8.73, 11.38], [2.89, 6.05, 11.54], [2.87, 2.72, 11.62], [4.68, 4.37, 12.13], [1.03, 2.92, 12.01], [1.02, 5.85, 11.99], [6.6, 2.76, 12.41], [6.56, 6.04, 12.44], [6.37, 8.76, 12.64], [1.4, 4.38, 13.18], [1.17, 1.68, 13.43], [1.15, 7.11, 13.45], [3.0, 8.78, 13.85], [6.7, 7.31, 13.85], [6.7, 1.46, 13.85], [4.85, 7.11, 14.25], [4.84, 1.68, 14.27], [4.6, 4.38, 14.52], [7.07, 8.76, 15.03], [6.83, 6.07, 15.28], [6.82, 2.72, 15.3], [1.27, 4.39, 15.7], [4.97, 2.93, 15.7], [4.97, 5.85, 15.7], [3.12, 2.72, 16.1], [3.1, 6.07, 16.11], [2.87, 8.76, 16.37], [5.34, 4.38, 16.87], [5.1, 1.68, 17.13], [5.09, 7.11, 17.14], [6.94, 8.78, 17.54], [3.24, 7.31, 17.54], [3.24, 1.46, 17.54], [1.38, 7.11, 17.94], [1.37, 1.68, 17.96], [1.13, 4.38, 18.21], [3.6, 8.76, 18.72], [3.37, 6.07, 18.97], [3.35, 2.72, 18.99], [5.2, 4.39, 19.39], [1.5, 2.93, 19.39], [1.5, 5.85, 19.39], [7.05, 2.72, 19.79], [7.04, 6.07, 19.81], [6.8, 8.76, 20.06], [1.89, 4.37, 20.57], [1.65, 1.69, 20.8], [1.65, 7.14, 20.79], [3.5, 0.04, 21.29], [7.22, 7.31, 21.23], [7.19, 1.47, 21.25], [5.4, 7.12, 21.84], [5.38, 1.62, 21.88], [5.3, 4.32, 22.07], [0.19, 8.75, 22.35], [0.11, 6.07, 22.65], [0.03, 2.67, 22.73], [1.91, 4.24, 23.04], [5.65, 2.79, 23.41], [5.68, 5.77, 23.2], [3.89, 2.91, 23.75], [3.76, 5.9, 23.75], [2.71, 8.54, 23.54], [6.21, 4.35, 24.44], [6.06, 1.7, 24.87], [5.96, 6.74, 24.84], [0.21, 8.59, 24.67], [3.26, 7.37, 24.63], [3.45, 2.27, 25.69], [1.81, 7.03, 25.69], [1.7, 3.29, 25.4], [4.0, 8.2, 26.03], [1.04, 1.66, 37.52], [2.26, 3.86, 36.89], [7.18, 8.25, 36.18], [1.0, 1.67, 35.15], [2.23, 3.86, 34.35], [7.17, 8.25, 33.56], [1.0, 1.67, 32.68], [2.2, 3.87, 31.82], [7.18, 8.25, 30.95], [0.98, 1.68, 30.12], [2.16, 3.87, 29.3], [7.36, 8.48, 28.42], [1.16, 1.7, 27.52], [1.97, 4.24, 26.88], [1.04, 6.05, 37.52], [2.26, 8.24, 36.89], [7.18, 3.86, 36.18], [1.0, 6.06, 35.15], [2.23, 8.25, 34.35], [7.17, 3.86, 33.56], [1.0, 6.06, 32.68], [2.23, 8.25, 31.83], [7.11, 3.87, 30.97], [0.99, 6.06, 30.18], [2.32, 8.24, 29.3], [7.12, 3.83, 28.45], [0.73, 6.12, 27.64], [2.38, 8.28, 26.95], [4.74, 3.85, 37.52], [5.96, 6.05, 36.89], [3.47, 1.66, 36.18], [4.7, 3.86, 35.15], [5.93, 6.05, 34.35], [3.47, 1.67, 33.56], [4.7, 3.86, 32.68], [5.93, 6.07, 31.76], [3.45, 1.7, 31.03], [4.67, 3.85, 30.11], [5.9, 6.07, 29.09], [3.46, 1.69, 28.61], [4.56, 3.81, 27.48], [6.11, 5.32, 26.14], [4.74, 8.24, 37.52], [5.96, 1.66, 36.89], [3.47, 6.05, 36.18], [4.7, 8.25, 35.15], [5.93, 1.67, 34.35], [3.47, 6.05, 33.56], [4.7, 8.25, 32.68], [5.94, 1.66, 31.77], [3.47, 6.05, 31.0], [4.69, 8.3, 30.24], [5.91, 1.63, 29.14], [3.3, 5.96, 28.53], [5.0, 7.83, 27.81], [6.23, 2.07, 26.62]], "largest_force_eV_per_A": 0.054}, "notes_on_the_results": {"warnings": ["SrGeTeO₆'s bare levels, and so the dipole, are those of its partly filled plane, and may be far from a real surface's. So may the line-up, where the crystals hardly bond.", "The joined cell has rearranged, moving an atom of O in SrGeTeO₆ by 1.6 Å, and another search could end elsewhere.", "The crystals have begun to react or mix, and the values include that. These atoms have lost at least half of their shortest bonds to their own crystal, and are bonded to the other: 2 O of SrGeTeO₆ (from Te to Al), 1 O of SrGeTeO₆ (from Ge to Al) and 1 Te of SrGeTeO₆ (from O to Ru)."]}, "run_times": ["structure search with the learned potential PET-MAD and D3 (146 atoms): 359 s on 16 vCPUs (Intel Xeon).", "r²SCAN+rVV10 potentials and edges of a bulk crystal in our DFT code (9 atoms): 5 s on 16 vCPUs (AMD EPYC).", "HSE06 band edges of a bulk crystal in our DFT code (9 atoms): 10 s on 16 vCPUs (AMD EPYC).", "r²SCAN+rVV10 relaxation of a slab in our DFT code, 5 runs (56 to 146 atoms): 30 to 325 s each on 16 vCPUs (AMD EPYC).", "r²SCAN+rVV10 single point of a slab in our DFT code, 5 runs (56 to 146 atoms): 26 to 405 s each on 16 vCPUs (AMD EPYC, Intel Xeon)."]}